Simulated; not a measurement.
{"series": "Wet etching by water, helped by H₃PO₄, with 3 further water molecules: Si–OSiH₃, with OH or NH₂ on the centre", "what_changes": "the number of NH₂ groups on the centre", "about": "These values are gathered from the members' own records, and the series may have further members that aren't given here. A pair of members is compared in the methods that have both. The methods disagree on it if two put it in opposite orders, each by more than any stated margin, and it's otherwise too close to tell if one is within that margin. Signs are counted likewise. A percentage is null where the mean size is within the margin. Agreement between methods doesn't show that they're right.", "quantities": [{"quantity": "the free-energy barrier at 25 °C, in kJ/mol, as the largest rise from the separate reactants, their complex or an intermediate", "methods_and_checks": ["Each cluster is a free molecule, whose name gives the bond that breaks after a dash, or as atoms 1 and 2 of its SMILES, and one step's rate isn't a film's etch rate. The functionals' values are def2-TZVPD single points by PySCF 2.15.1, in SMD water unless another continuum is named, on B3LYP-D4's structures, which a learned potential proposed, and with B3LYP-D4's vibrations. Any CCSD(T) is Psi4 1.11's DLPNO, with MP2's correction to the basis limit and ωB97M-V's solvation. The separate reactants are the cluster alone, and the etchant with its waters, each at 1 mol/L but for water, which is pure. Every method's barrier is along the path whose top is the lowest found by ωB97M-V, though it may start from a minimum beside that path, and every method's highest free energy is on that same path, which needn't be the lowest by the other methods. These calculations missed their check against measurements. ωB97M-V's barriers are 13 kJ/mol (17%) off on average for molecules in water, and order 49 of 53 clearly different pairs rightly, but its differences are about as far off as the measured ones are large. Against films' etch rates it's 27 kJ/mol (30%) off for Si, Ge and their compounds, and 44 (54%) too low for metals' oxides. It orders only 24 of 35 clear pairs of films rightly, and wrongly makes nitride faster than silica in dilute HF, and Ge slower than Si in H₂O₂.", "Water's own path also runs in such a bath, so a barrier above water's doesn't mean that this etchant slows the step."]}, {"quantity": "the path's highest free energy above the separate reactants at 25 °C, in kJ/mol", "methods_and_checks": ["Each cluster is a free molecule, whose name gives the bond that breaks after a dash, or as atoms 1 and 2 of its SMILES, and one step's rate isn't a film's etch rate. The functionals' values are def2-TZVPD single points by PySCF 2.15.1, in SMD water unless another continuum is named, on B3LYP-D4's structures, which a learned potential proposed, and with B3LYP-D4's vibrations. Any CCSD(T) is Psi4 1.11's DLPNO, with MP2's correction to the basis limit and ωB97M-V's solvation. The separate reactants are the cluster alone, and the etchant with its waters, each at 1 mol/L but for water, which is pure. Every method's barrier is along the path whose top is the lowest found by ωB97M-V, though it may start from a minimum beside that path, and every method's highest free energy is on that same path, which needn't be the lowest by the other methods. These calculations missed their check against measurements. ωB97M-V's barriers are 13 kJ/mol (17%) off on average for molecules in water, and order 49 of 53 clearly different pairs rightly, but its differences are about as far off as the measured ones are large. Against films' etch rates it's 27 kJ/mol (30%) off for Si, Ge and their compounds, and 44 (54%) too low for metals' oxides. It orders only 24 of 35 clear pairs of films rightly, and wrongly makes nitride faster than silica in dilute HF, and Ge slower than Si in H₂O₂.", "Water's own path also runs in such a bath, so a barrier above water's doesn't mean that this etchant slows the step."], "members": [{"member": "Si(OH)₃–OSiH₃", "ωB97M-V": 82.8, "PBE0-D3(BJ)": 79.6, "r²SCAN-D4": 73.4, "LC-ωPBE-D3(BJ)": 83.2, "CCSD(T)": 94.7, "ωB97M-V in C-PCM": 85.5}, {"member": "Si(NH₂)(OH)₂–OSiH₃", "ωB97M-V": 32.6, "PBE0-D3(BJ)": 30.8, "r²SCAN-D4": 24.1, "LC-ωPBE-D3(BJ)": 31.8, "ωB97M-V in C-PCM": 43.9}, {"member": "Si(NH₂)₂(OH)–OSiH₃", "ωB97M-V": 11.1, "PBE0-D3(BJ)": 5.5, "r²SCAN-D4": 0.5, "LC-ωPBE-D3(BJ)": 5.0, "ωB97M-V in C-PCM": 22.9}, {"member": "Si(NH₂)₃–OSiH₃", "ωB97M-V": 15.4, "PBE0-D3(BJ)": 9.7, "r²SCAN-D4": 8.4, "LC-ωPBE-D3(BJ)": 10.4, "ωB97M-V in C-PCM": 26.2}], "agreement": {"margin": 4.0, "all methods": {"on_each_member's_sign": {"agree": 3, "disagree": 0, "too_close_to_tell": 1}, "on_each_pair's_order": {"agree": 5, "disagree": 0, "too_close_to_tell": 1}}, "PBE0-D3(BJ) against ωB97M-V": {"on_each_member's_sign": {"agree": 4, "disagree": 0}, "on_each_pair's_order": {"agree": 6, "disagree": 0}, "mean_difference": -4.08, "mean_absolute_difference_as_percent_of_the_mean_size": 11.5, "mean_absolute_difference_in_changes_between_members_as_percent_of_their_mean_size": 6.1}, "r²SCAN-D4 against ωB97M-V": {"on_each_member's_sign": {"agree": 3, "disagree": 0, "too_close_to_tell": 1}, "on_each_pair's_order": {"agree": 6, "disagree": 0}, "mean_difference": -8.87, "mean_absolute_difference_as_percent_of_the_mean_size": 25.0, "mean_absolute_difference_in_changes_between_members_as_percent_of_their_mean_size": 5.0}, "LC-ωPBE-D3(BJ) against ωB97M-V": {"on_each_member's_sign": {"agree": 4, "disagree": 0}, "on_each_pair's_order": {"agree": 6, "disagree": 0}, "mean_difference": -2.87, "mean_absolute_difference_as_percent_of_the_mean_size": 8.7, "mean_absolute_difference_in_changes_between_members_as_percent_of_their_mean_size": 10.2}, "ωB97M-V in C-PCM against ωB97M-V": {"on_each_member's_sign": {"agree": 4, "disagree": 0}, "on_each_pair's_order": {"agree": 5, "disagree": 0, "too_close_to_tell": 1}, "mean_difference": 9.15, "mean_absolute_difference_as_percent_of_the_mean_size": 25.8, "mean_absolute_difference_in_changes_between_members_as_percent_of_their_mean_size": 12.0}}}]}